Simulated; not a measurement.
{"property": "how strain changes a point defect's energies", "host": "3C-SiC", "formula": "SiC", "defect": "O on a site of C paired with an interstitial H", "symbol": "O_C–H_i", "method": "Plane-wave PAW DFT, in a supercell of 256 sites with one k-point away from Γ, Gaussian smearing of 0.01 eV and no symmetry, at 0 K and without vibrations, dispersion or spin–orbit coupling. Each charge starts from its own lowest site, structure and spin, which a search of many sites, rebonded shapes and random moves had found in r²SCAN and HSE06, without strain and with an older build. HSE06 relaxed the atoms to 0.005 eV/Å without strain, and to 0.01 at each strain of the series. DD-r²SCAN and r²SCAN each moved the atoms again, without strain. Each method has its own lattice and elastic constants, and its cutoff's middle is 510 eV in HSE06, 570 eV in DD-r²SCAN and 570 eV in r²SCAN. DD-r²SCAN is a dielectric-dependent global hybrid on r²SCAN, whose 15.3% of exact exchange is the inverse of r²SCAN's optical permittivity. G₀W₀ gives only the slope of the host's gap, on r²SCAN's orbitals and lattice and among 6×6×6 k-points. Each relaxed cell was searched for lower electronic states. A strained one starts from the unstrained structure and magnetic order, so another form may come lower under strain. Dipoles come from the stress less the perfect supercell's, averaged over the defect's own symmetry. Charged formation energies have Kumagai and Oba's correction, with r²SCAN's static permittivity and its slope in the strain. Their dipoles take the band edge's own slope, in place of the program's estimated offset.", "known_error": "Against measurements, and as a share of their mean size, HSE06 missed the volumes of 12 dopants in Si, Ge, GaAs and diamond by 20% on average, the pressure shifts of 16 levels in Si, Ge, GaAs and InP by 19%, and the traceless dipoles of 6 defects in Si and diamond by 26%, with every clear sign right. Most of those levels' shifts are largely the band's own. No other host was checked, and so no oxide or nitride.", "definitions": "Strain and stress are positive in tension. The conventional cell's a lies along x and its b in the plane of x and y, and tensors are listed as xx, yy, zz, yz, xz and xy. The elastic dipole is minus the formation energy's slope in the strain, with the atoms' chemical potentials fixed. The relaxation volume is that energy's slope in the pressure, where 1 Å³ is 6.24 meV/GPa. It's the crystal's change of volume at a fixed number of sites. An atom's listed neighbours are only its nearest, and may leave out bonds that are over about a tenth longer. A charged defect's values depend on where its electrons go, and have the Fermi level tied to the valence band's top unless they name the conduction band. Where a strain splits either edge, dipoles and slopes take its mean, while the series takes the highest valence state and the lowest conduction one. Under biaxial strain the crystal is a film on the named plane with a free face, and under uniaxial stress a bar along the named direction with free sides, both by linear elasticity. Slopes are for the printed orientation under each equivalent plane or direction. The series takes at each sign the one that lowers the energy most, as if the defect could turn. Each charge is oriented and turned by itself, so the difference of two charges' printed slopes needn't be a level's.", "notes": ["At the charge +3: In the search this pair lay above its separated parts at every Fermi level, so it isn't bound, and would last only while they can't move."], "host_crystal": {"space_group": "F-43m", "a_b_c_Å": {"HSE06": [4.349, 4.349, 4.349], "DD-r²SCAN": [4.344, 4.344, 4.344], "r²SCAN": [4.357, 4.357, 4.357]}, "volume_per_atom_Å3": {"HSE06": 10.28, "DD-r²SCAN": 10.25, "r²SCAN": 10.34}, "bulk_modulus_GPa": {"HSE06": 232, "DD-r²SCAN": 235, "r²SCAN": 226}, "elastic_constants_in_HSE06_GPa": {"C11": 416, "C12": 140, "C44": 259}, "band_gap_eV": {"HSE06": 2.22, "DD-r²SCAN": 2.6, "r²SCAN": 1.72}, "gap_under_pressure_meV_per_GPa": {"HSE06": -2.6, "DD-r²SCAN": -1.9, "r²SCAN": -2.8, "G₀W₀": -0.7}, "dipole_to_add_per_unit_charge_for_the_conduction_band_in_HSE06_eV": [-0.6, -0.6, -0.6, 0.0, 0.0, 0.0]}, "states": [{"charge": 3, "net_spin_μB": 0, "structure_in_HSE06": {"point_group_within_0.04_Å": "m", "in_words": "One O has 4 Si at 1.91 to 2.04 Å, and lies on a site of C, which in the perfect crystal has 4 neighbours at a mean 1.88 Å. One H lies between the sites, with 1 C at 1.11 Å.", "nearest_atoms_Å": ["H 0.47 0.82 0.82", "O -0.47 -0.82 -0.82", "C -0.43 1.27 1.27", "Si -1.64 0.26 0.26", "Si 0.71 0.33 -2.01", "Si 0.71 -2.01 0.33", "Si -1.62 -2.01 -2.01"]}, "Bader_charges_and_volumes_in_HSE06": "O -1.69 e and 13.0 Å³; H +0.11 e and 2.4 Å³; the perfect host's C -2.86 e and 16.3 Å³; the perfect host's Si +2.86 e and 4.3 Å³", "elastic_dipole_eV": {"HSE06": [0.2, 2.3, 2.3, -2.5, 2.2, 2.2], "DD-r²SCAN": [0.1, 2.2, 2.2, -2.5, 2.2, 2.2], "r²SCAN": [1.0, 3.0, 3.0, -2.5, 2.1, 2.1]}, "relaxation_volume_Å3": {"HSE06": 1.1, "DD-r²SCAN": 1.0, "r²SCAN": 1.7}, "relaxation_volume_with_the_Fermi_level_at_the_conduction_band_Å3": {"HSE06": -0.1, "DD-r²SCAN": 0.1, "r²SCAN": 0.3}, "slopes_of_the_formation_energy": {"meV_per_%_of_biaxial_strain": {"(0 0 1), (0 1 0)": {"HSE06": -9, "DD-r²SCAN": -9, "r²SCAN": -21}, "(1 0 0)": {"HSE06": -44, "DD-r²SCAN": -44, "r²SCAN": -54}}, "meV_per_%_of_strain_under_uniaxial_stress": {"[1 1 0], [1 0 1]": {"HSE06": -26, "DD-r²SCAN": -25, "r²SCAN": -31}, "[1 -1 0], [1 0 -1]": {"HSE06": 16, "DD-r²SCAN": 16, "r²SCAN": 9}, "[0 1 1]": {"HSE06": 0, "DD-r²SCAN": 0, "r²SCAN": -5}, "[0 1 -1]": {"HSE06": -47, "DD-r²SCAN": -47, "r²SCAN": -52}}}}, {"charge": 1, "net_spin_μB": 0, "structure_in_HSE06": {"point_group_within_0.04_Å": "mm2", "in_words": "One O has 2 Si at 1.71 Å and 1 H at 1.97 Å, and lies 0.55 Å from a site of C, which in the perfect crystal has 4 neighbours at a mean 1.88 Å. One H lies between the sites, with 2 Si at 1.61 Å.", "nearest_atoms_Å": ["O 0.98 0.00 0.00", "H -0.98 0.00 0.00", "Si -0.84 -1.14 -1.14", "Si -0.84 1.14 1.14", "Si 1.67 1.10 -1.10", "Si 1.67 -1.10 1.10"]}, "Bader_charges_and_volumes_in_HSE06": "O -1.68 e and 12.0 Å³; H -0.74 e and 5.3 Å³", "elastic_dipole_eV": {"HSE06": [12.7, 1.4, 1.4, 0.2, 0.0, 0.0], "DD-r²SCAN": [13.6, 1.3, 1.3, 0.2, 0.0, 0.0], "r²SCAN": [13.6, 1.6, 1.6, 0.2, 0.0, 0.0]}, "relaxation_volume_Å3": {"HSE06": 3.6, "DD-r²SCAN": 3.7, "r²SCAN": 4.0}, "relaxation_volume_with_the_Fermi_level_at_the_conduction_band_Å3": {"HSE06": 3.1, "DD-r²SCAN": 3.4, "r²SCAN": 3.5}, "slopes_of_the_formation_energy": {"meV_per_%_of_biaxial_strain": {"(0 0 1), (0 1 0)": {"HSE06": -131, "DD-r²SCAN": -140, "r²SCAN": -142}, "(1 0 0)": {"HSE06": 58, "DD-r²SCAN": 63, "r²SCAN": 56}}, "meV_per_%_of_strain_under_uniaxial_stress": {"[1 1 0], [1 -1 0], [1 0 -1], [1 0 1]": {"HSE06": -69, "DD-r²SCAN": -74, "r²SCAN": -75}, "[0 1 1]": {"HSE06": 29, "DD-r²SCAN": 32, "r²SCAN": 28}, "[0 1 -1]": {"HSE06": 33, "DD-r²SCAN": 35, "r²SCAN": 31}}}}], "levels": [{"transition": "(+3/+1)", "notes": ["In r²SCAN it lies outside the gap."], "above_the_valence_band_eV": {"HSE06": 0.42, "DD-r²SCAN": 0.5, "r²SCAN": -0.03}, "growth_of_its_distance_from_the_valence_band_meV_per_GPa": {"HSE06": 8, "DD-r²SCAN": 8, "r²SCAN": 7}, "growth_of_its_distance_from_the_conduction_band_meV_per_GPa": {"HSE06": -10, "DD-r²SCAN": -10, "r²SCAN": -10}}], "agreement_of_the_methods": "Each of the defect's volumes and slopes has 3 methods. Of the 15 that aren't close to zero, they agree on every sign, and their range is a median 11% of the largest size. They agree on the order of the charges' volumes.", "series_in_HSE06": {"hydrostatic_pressure": {"volume_change_%": [-1.5, 0.0, 1.5], "pressure_GPa": [3.59, 0.0, -3.37], "band_gap_eV": [2.214, 2.224, 2.232], "charge_+3": {"change_in_formation_energy_meV": [25, 0, -28], "the_same_at_the_conduction_band_meV": [-4, 0, -3], "mean_distance_from_O_to_its_4_nearest_Si_Å": [1.993, 2.006, 2.019], "mean_distance_from_H_to_its_1_nearest_C_Å": [1.111, 1.112, 1.112]}, "charge_+1": {"change_in_formation_energy_meV": [75, 0, -81], "the_same_at_the_conduction_band_meV": [65, 0, -72], "mean_distance_from_O_to_its_2_nearest_Si_Å": [1.713, 1.705, 1.701], "mean_distance_from_H_to_its_2_nearest_Si_Å": [1.603, 1.614, 1.625]}, "(+3/+1)_above_the_valence_band_eV": [0.447, 0.423, 0.396]}, "biaxial_strain_on_(0 0 1)_unless_another_is_named": {"strain_%": [-2.0, -1.0, 0.0, 1.0, 2.0], "stress_GPa": [-9.89, -4.78, 0.0, 4.47, 8.65], "volume_change_per_unit_strain": 1.33, "band_gap_eV": [2.02, 2.123, 2.224, 2.052, 1.89], "rise_of_the_valence_top_beyond_its_mean_slope_meV": [89, 42, 0, 77, 153], "what_spin–orbit_coupling_would_add_to_that_rise_meV": [0, 0, 0, -4, -4], "charge_+3": {"plane": ["(0 0 1)", "(0 0 1)", null, "(1 0 0)", "(1 0 0)"], "change_in_formation_energy_meV": [253, 127, 0, 176, 328], "the_same_at_the_conduction_band_meV": [-358, -175, 0, -339, -672], "mean_distance_from_O_to_its_4_nearest_Si_Å": [1.982, 1.994, 2.006, 2.016, 2.027], "mean_distance_from_H_to_its_1_nearest_C_Å": [1.11, 1.111, 1.112, 1.111, 1.109]}, "charge_+1": {"plane": ["(1 0 0)", "(1 0 0)", null, "(0 0 1)", "(0 0 1)"], "change_in_formation_energy_meV": [-50, -22, 0, -62, -136], "the_same_at_the_conduction_band_meV": [-254, -122, 0, -233, -470], "mean_distance_from_O_to_its_2_nearest_Si_Å": [1.683, 1.694, 1.705, 1.695, 1.687], "mean_distance_from_H_to_its_2_nearest_Si_Å": [1.58, 1.596, 1.614, 1.621, 1.629]}, "(+3/+1)_above_the_valence_band_eV": [0.271, 0.348, 0.423, 0.303, 0.19]}, "uniaxial_stress_along_[1 1 0]_unless_another_is_named": {"strain_%": [-1.0, 0.0, 1.0], "stress_GPa": [-5.02, 0.0, 4.76], "volume_change_per_unit_strain": 0.7, "band_gap_eV": [2.122, 2.224, 2.128], "rise_of_the_valence_top_beyond_its_mean_slope_meV": [70, 0, 40], "what_spin–orbit_coupling_would_add_to_that_rise_meV": [-5, 0, -4], "charge_+3": {"direction": ["[1 -1 0]", null, "[0 1 -1]"], "change_in_formation_energy_meV": [188, 0, 67], "the_same_at_the_conduction_band_meV": [-117, 0, -219], "mean_distance_from_O_to_its_4_nearest_Si_Å": [2.001, 2.006, 2.012], "mean_distance_from_H_to_its_1_nearest_C_Å": [1.111, 1.112, 1.11]}, "charge_+1": {"direction": ["[0 1 -1]", null, "[1 1 0]"], "change_in_formation_energy_meV": [35, 0, -59], "the_same_at_the_conduction_band_meV": [-67, 0, -155], "mean_distance_from_O_to_its_2_nearest_Si_Å": [1.696, 1.705, 1.74], "mean_distance_from_H_to_its_2_nearest_Si_Å": [1.612, 1.614, 1.624]}, "(+3/+1)_above_the_valence_band_eV": [0.346, 0.423, 0.359]}}, "run_times": ["HSE06 relaxation and search for lower states of the perfect supercell, in the DFT code (256 atoms): 37 s on one H200.", "HSE06 relaxation and search for lower states, in the DFT code (257 atoms): 36 s on one H200.", "HSE06 relaxations and searches for lower states under strain of the perfect supercell, in the DFT code, 5 runs (256 atoms): 50 to 97 s each on one H200.", "HSE06 relaxations and searches for lower states under strain, in the DFT code, 2 runs (257 atoms): 207 to 227 s each on one H200.", "HSE06 relaxation and search for lower states, in the DFT code (257 atoms): 40 s on one H100.", "HSE06 relaxations and searches for lower states under strain of the perfect supercell, in the DFT code (256 atoms): 57 s on one H100.", "DD-r²SCAN relaxation and search for lower states of the perfect supercell, in the DFT code (256 atoms): 44 s on one H200.", "DD-r²SCAN relaxation and search for lower states, in the DFT code, 2 runs (257 atoms): 45 to 52 s each on one H200.", "r²SCAN relaxation and search for lower states of the perfect supercell, in the DFT code (256 atoms): 160 s on 8 vCPUs (AMD EPYC).", "r²SCAN relaxation and search for lower states, in the DFT code, 2 runs (257 atoms): 254 to 322 s each on 8 vCPUs (AMD EPYC)."]}